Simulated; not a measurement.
{"formula": "Ca4Au5Sn3", "space_group": "Cm", "property": "orbital make-up of the electronic states", "method": {"name": "r²SCAN, with Löwdin's projections of the states", "program": "our DFT code", "known_error": "In our tests on 61 crystals, our DFT code and VASP agreed within 0.05 eV on a centre and 1 point on a share nine times in ten, but another choice of orbitals often changes a share by 10 to 60% of itself, and typically moves a centre by 0.1 eV, or by 0.3 for an early metal's d and 0.7 for a metal's p."}, "notes": ["Our DFT code projects the states on free atoms' orbitals, made orthogonal by Löwdin's method, and our own script averages over energy, so counts and shares are approximate.", "A shell's centre is the mean energy of the middle 80% of its filled states, over all its element's atoms, and its marks are the means around their 10% and 90% points. Its count includes its share of the bonds, so a formally empty shell has one too.", "Energies are from the Fermi level, and states are counted down to −12 eV, or −17 for Sn 5s and Sn 5p. A shell may have gaps between its marks, so its centre is a mean and needn't be a level. Weight in a distant band can pull a mark far out, and the centre too.", "Densities of states are of both spins, and are converged to about 5%, except beside narrow peaks and in dips. Those at the Fermi level are averaged over about 0.1 eV, so beside a steep edge they take in its tail.", "The rest of the states lies in shells that aren't named, such as most elements' outer s, or in no orbital, as between the atoms. Most metals' empty p shells aren't projected on, so their neighbours' counts and shares take in part of that weight.", "The empty d shell of Ca is projected on for the shares, and not for the counts.", "The d shell of Ca is wide enough to take in part of the neighbours' states, so its weight at the Fermi level can be too high.", "These states are calculated without spin–orbit coupling, which would split Au 5d and Sn 5p."], "structure": {"cell": {"a": 11.183, "b": 4.696, "c": 10.896, "beta": 95.71}, "sites": [["Ca", "2a", 0, 0, 0], ["Ca", "2a", 0.2018, 0, 0.2724], ["Ca", "2a", 0.4969, 0, 0.493], ["Ca", "2a", 0.7041, 0, 0.8017], ["Au", "2a", 0.006, 0, 0.7061], ["Au", "2a", 0.29, 0, 0.9916], ["Au", "2a", 0.4952, 0, 0.2046], ["Au", "2a", 0.7035, 0, 0.0865], ["Au", "2a", 0.7849, 0, 0.4845], ["Sn", "2a", 0.2088, 0, 0.5817], ["Sn", "2a", 0.409, 0, 0.7816], ["Sn", "2a", 0.9055, 0, 0.2795]], "relaxed_in": "r²SCAN", "starting_structure": "a guess, made by putting other elements into another crystal's structure, and relaxing or resizing it with learned potentials"}, "values": {"filled_shells": {"Au 5d": {"electrons_per_atom": 9.8, "centre_eV": -4.72, "lower_mark_eV": -5.6, "upper_mark_eV": -3.3}, "Sn 5s": {"electrons_per_atom": 1.6, "centre_eV": -7.61, "lower_mark_eV": -9.5, "upper_mark_eV": -2.5}, "Sn 5p": {"electrons_per_atom": 3.5, "centre_eV": -2.74, "lower_mark_eV": -5.8, "upper_mark_eV": -0.5}}, "states_at_the_fermi_level_per_eV_per_atom": 0.36, "mean_states_per_eV_per_atom_in_ranges_from_the_fermi_level": {"−1.5 to 0 eV": 0.39, "−0.3 to 0 eV": 0.32, "0 to 0.3 eV": 0.3, "0 to 1.5 eV": 0.37}, "shares_at_the_fermi_level_percent": {"Ca 3d": 31, "Sn 5p": 28, "Au 5d": 6, "Sn 5s": 2, "the rest": 33}, "states_at_the_fermi_level_per_eV_per_atom_of_its_element": {"Ca 3d": 0.33, "Au 5d": 0.054, "Sn 5s": 0.026, "Sn 5p": 0.4}}, "ground_state": {"method": "r²SCAN", "program": "our DFT code", "energy_above_hull_meV_per_atom": 9, "magnetic_order": "none"}, "notes_on_the_results": {"notes": ["Within 1.5 eV of the Fermi level the density of states, per eV and atom and averaged over about 0.1 eV, is highest (0.54) at +1.20 eV. Within 1.5 eV of the Fermi level it is lowest (0.23) at +0.30 eV."]}, "run_times": {"this_property": ["Our DFT code, r²SCAN single point with density of states, 2 runs (12 atoms, 256 k-points, 1,350-point k-mesh for the density of states): 2.4 to 2.6 min each on 16 vCPUs.", "Of these, the runs added for the analysis of the shells (methods run: r²SCAN) used 42 vCPU-minutes.", "Of these, the runs added for the analysis of the Fermi level (methods run: r²SCAN) used 39 vCPU-minutes.", "A calculation may also rest on runs that weren't added for it."]}}